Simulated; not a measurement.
{"formula": "K3LuV2O8", "space_group": "P2_1/m", "property": "orbital make-up of the electronic states", "method": {"name": "r²SCAN, with Löwdin's projections of the states", "program": "our DFT code", "known_error": "In our tests on 61 crystals, our DFT code and VASP agreed within 0.05 eV on a centre and 1 point on a share nine times in ten, but another choice of orbitals often changes a share by 10 to 60% of itself, and typically moves a centre by 0.1 eV, or by 0.3 for an early metal's d and 0.7 for a metal's p."}, "notes": ["Our DFT code projects the states on free atoms' orbitals, made orthogonal by Löwdin's method, and our own script averages over energy, so counts and shares are approximate.", "A shell's centre is the mean energy of the middle 80% of its filled states, over all its element's atoms, and its marks are the means around their 10% and 90% points. Its count includes its share of the bonds, so a formally empty shell has one too.", "What a shell has below the lowest energy that is counted, as in the 2s bands of N, O and F, is left out, so its count can be short.", "Energies are from the valence-band top, and states are counted down to −12 eV, or −17 for K 3p. A shell may have gaps between its marks, so its centre is a mean and needn't be a level. Weight in a distant band can pull a mark far out, and the centre too.", "The shares of the highest filled and the lowest empty state are means over any states that are degenerate with them. Those within 0.3 eV can differ, since a flatter band nearby can outweigh that state.", "The rest of the states lies in shells that aren't named, such as most elements' outer s, or in no orbital, as between the atoms. Most metals' empty p shells aren't projected on, so their neighbours' counts and shares take in part of that weight.", "The d shell of Lu is wide enough to take in part of the neighbours' states, so its weight in the filled states can be too high.", "r²SCAN puts Lu's filled 4f levels too high, so their centre is too shallow, and their share of the highest filled states can be too high.", "These states are calculated without spin–orbit coupling, which would split Lu 4f.", "The remaining notes are on the crystal's structure and ground state.", "In a chromate or an alkali metal's vanadate, the gap in r²SCAN can be too wide, as four were by 15 to 23% in our tests."], "structure": {"cell": {"a": 7.714, "b": 5.879, "c": 9.778, "beta": 92.08}, "sites": [["K", "2e", 0.0017, 0.25, 0.2938], ["K", "2e", 0.199, 0.25, 0.9309], ["K", "2e", 0.7026, 0.25, 0.5761], ["Lu", "2e", 0.4776, 0.25, 0.236], ["V", "2e", 0.2646, 0.25, 0.6005], ["V", "2e", 0.716, 0.25, 0.9226], ["O", "2e", 0.0486, 0.25, 0.5862], ["O", "2e", 0.3515, 0.25, 0.4404], ["O", "2e", 0.538, 0.25, 0.0213], ["O", "2e", 0.8889, 0.25, 0.0297], ["O", "4f", 0.282, 0.5106, 0.1812], ["O", "4f", 0.3316, 0.0081, 0.6883]], "relaxed_in": "r²SCAN", "starting_structure": "a guess, made by putting other elements into another crystal's structure, and relaxing or resizing it with learned potentials"}, "values": {"filled_shells": {"K 3p": {"electrons_per_atom": 6.0, "centre_eV": -11.27, "lower_mark_eV": -11.4, "upper_mark_eV": -11.1}, "Lu 5d": {"electrons_per_atom": 1.2, "centre_eV": -2.46, "lower_mark_eV": -3.3, "upper_mark_eV": -0.9}, "Lu 4f": {"electrons_per_atom": 14.0, "centre_eV": -1.31, "lower_mark_eV": -1.9, "upper_mark_eV": -0.8}, "V 3d": {"electrons_per_atom": 3.0, "centre_eV": -2.75, "lower_mark_eV": -3.3, "upper_mark_eV": -1.8}, "O 2p": {"electrons_per_atom": 4.9, "centre_eV": -1.65, "lower_mark_eV": -3.1, "upper_mark_eV": -0.2}}, "shares_within_0.3_eV_of_the_valence_band_top_percent": {"O 2p": 91, "Lu 4f": 6, "V 3d": 1, "the rest": 2}, "shares_within_0.3_eV_of_the_conduction_band_bottom_percent": {"V 3d": 67, "O 2p": 22, "Lu 5d": 7, "the rest": 4}, "shares_of_the_highest_filled_state_percent": {"O 2p": 97, "Lu 4f": 2, "the rest": 1}, "shares_of_the_lowest_empty_state_percent": {"V 3d": 66, "O 2p": 18, "Lu 5d": 11, "the rest": 5}}, "ground_state": {"method": "r²SCAN", "program": "our DFT code", "energy_above_hull_meV_per_atom": 0, "magnetic_order": "none"}, "notes_on_the_results": {"notes": ["The highest energy at which K 3p holds most of the states is −11.05 eV, and the next band begins 7.40 eV above that."]}, "run_times": {"this_property": ["Our DFT code, r²SCAN single point with density of states (28 atoms, 60 k-points, 480-point k-mesh for the density of states): 1.9 min on 16 vCPUs (Intel Xeon)."]}}